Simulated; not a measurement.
{"material": "Pm-3m NdZn(110) on P-3m1 Rb₂PtC₂(10-10)", "family": "metals on semiconductors and insulators", "design": {"substrate": "Rb2PtC2", "film": "NdZn", "fit": 1}, "method": "One abrupt interface between two stoichiometric slabs in vacuum, at 0 K, with the film strained to the substrate. Indices are on the axes of each space group's standard setting. Each crystal was relaxed beforehand in r²SCAN+rVV10 in VASP. The learned potential PET-MAD ranked its faces and endings, and with D3 chose the arrangement, and but for magnetic metals and some other magnets set the film's thinning and inner displacements and each slab's far face, which DFT holds as they are. r²SCAN+rVV10 in our DFT code (PAW, 480 eV, dipole correction) relaxed up to 6 Å on each side of the interface, and the same atoms of each slab alone, for up to three pairs of endings. The values are those of the pair with the highest work of separation less the cost of its two cuts, which is the potential's less what the bare slabs gain in DFT. Band edges are those of the unstrained bulk crystals in HSE06, plus any spin–orbit shift from r²SCAN in VASP, lined up by the atoms' potentials in each slab's middle, and followed to the interface along any field there.", "check_against_measurements": {"summary": "The barriers were compared with published measurements on 249 pairs, whatever face was measured and with a pair's two barriers related by its measured gap, and were 0.45 eV off for electrons and 0.53 for holes (root mean square), with the largest misses on wide gaps. Their differences between two substrates under one metal beat predicting none, though for electrons only narrowly without the gaps of over 5 eV, but those between two metals on one substrate didn't: they were 0.44 eV off against 0.38, though 70% of those measured at 0.2 eV or more had the right sign. The works were compared with those of 62 pairs, mostly from liquid drops on ceramics or glass and then raised by 28% (the median by which the solid metals' calculated surface energies exceed their liquids' measured surface tensions), and were 0.76 J/m² too high on average, most of all on nitrides, SiC and diamond, and their differences were worse than predicting none (1.04 against 0.54 J/m²). The dipole is unchecked. Where two metals' barriers were calculated to differ by 0.65 eV or more, the measured difference was typically a third of that, so a ranking of metals is the calculation's, and may not hold in real contacts. The 25 electron barriers that were calculated at 0.6 eV or less, with 1.5 eV or more for holes, were 0.5 eV too low on average. About a fifth of the library was added after this comparison: most of its magnets, ordered alloys and semimetals, every crystal of over 24 atoms, and those with Pr, Nd or a noble gas. Eleven electron barriers with those metals, seven of them Cr's, were then 0.77 eV off, or 0.43 without Cr on BN, which was 2.2 eV too low. Three more were stopped unfinished.", "properties": {"electron barrier": {"bar": "missed, with an error in a change of substrate of 0.63 eV, against a bar of 0.40 and 1.31 for predicting no change", "least_change_taken_as_resolved": "0.65 eV"}, "hole barrier": {"bar": "missed, with an error in a change of substrate of 0.80 eV, against a bar of 0.40 and 1.71 for predicting no change", "least_change_taken_as_resolved": "0.8 eV"}}, "failed": {"a barrier's change between two metals on one substrate": "an error of 0.44 eV, against a bar of 0.40 and 0.38 for predicting no change", "work of separation": "an error in a change of 1.04 J/m², against a bar of 0.45 and 0.54 for predicting no change"}}, "known_limit": "Against measurements of liquid metals on crystals with a gap, this method's works of separation did worse than predicting no change. They are those of ideal, clean faces, and can be many times the measured ones, above all on diamond, SiC and nitrides.", "warnings": ["The 4f electrons of Nd are held in the core, as for a trivalent atom, by pslibrary's PAW files with an added f projector that was set by agreement with VASP.", "Nothing tests how far the two crystals would react in time, or whether this interface could be grown. Other faces, endings or oxygen contents can give very different values."], "caution": "Some of these results are doubtful; see the notes after them.", "substrate": {"formula": "Rb2PtC2", "space_group": "P-3m1", "lattice_lengths_A": [5.352, 5.352, 5.191], "face": "(10-10)", "cells_in_the_ending": 1, "outer_planes_before_relaxing": "Rb, PtC₂ at 1.5 Å", "on_the_relaxed_bare_face": "each element's outermost atom lies at a depth of 0.0 Å for Rb, 1.4 Å for C and 1.4 Å for Pt", "hse06_gap_eV": 1.49, "r2scan_rvv10_gap_without_spin_orbit_coupling_eV": 1.19, "spin_orbit_coupling_included": true, "bare_ionisation_energy_eV": 1.97, "bare_electron_affinity_eV": 0.48}, "film": {"formula": "NdZn", "space_group": "Pm-3m", "lattice_lengths_A": [3.652, 3.652, 3.652], "face": "(110)", "cells_in_the_ending": 1, "outer_planes_before_relaxing": "NdZn, NdZn at 2.6 Å", "on_the_relaxed_bare_face": "each element's outermost atom lies at a depth of 0.0 Å for Nd and 0.0 Å for Zn", "note": "The lattice lengths are the unstrained crystal's, and the bare levels the strained film's.", "bare_work_function_eV": 3.47}, "fit": "3 cells of NdZn(110) on 2 of Rb₂PtC₂(10-10), with [1-10] along [0001], in 55.6 Å² and 80 atoms; the film is strained by +0.5% and −2.3% in the plane and +1.4% along its normal", "values": {"electron_barrier_eV": 0.07, "hole_barrier_eV": 1.42, "work_of_separation_J_per_m2": 0.42, "shortest_distance_across_A": 3.16, "interface_dipole_eV": 2.92}, "standard_errors": {"electron_barrier_eV": 0.2, "hole_barrier_eV": 0.2, "interface_dipole_eV": 0.2}, "definitions": {"electron_barrier_eV": "The substrate's conduction edge less the Fermi level.", "hole_barrier_eV": "The Fermi level less the substrate's valence edge.", "work_of_separation_J_per_m2": "The energy to part the interface into two relaxed slabs, with the film still strained.", "shortest_distance_across_A": "The shortest distance between an atom of the substrate and one of the film.", "interface_dipole_eV": "How far joining raises the film's levels against the substrate's, from where a common vacuum level puts them.", "standard_errors": "Rough allowances for tied endings, a field in a slab, charge in r²SCAN's bands or a semimetal's gap on the k-mesh. They aren't statistical, and leave out the method's own error."}, "search": ["the learned potential PET-MAD, with D3's dispersion, relaxed 32 placings, and has a work of separation of 0.58 J/m² for this one", "Rb₂PtC₂ ends, before relaxing and in one cell of its face, in Rb, PtC₂ at 1.5 Å", "NdZn ends, before relaxing and in one cell of its face, in NdZn, NdZn at 2.6 Å", "the potential has no spin, and was given La in place of Nd"], "other_endings": [], "bonding": "shortest distance across 3.16 Å (Zn–Rb, the film's atom first); contacts within 1.17 times their covalent radii and 0.7 Å of both atoms' shortest: Zn–Rb 5.4 per nm² at 3.16–3.43 Å, Nd–Pt 3.6 per nm² at 3.26–3.27 Å, Nd–Rb 3.6 per nm² at 3.83–3.85 Å", "structure": {"cell_A": [[5.191, 0.0, 0.0], [0.0, 10.704, 0.0], [0.0, 0.0, 48.0]], "symbols": "Rb Pt C C Rb Rb Pt C C Rb Rb Pt C C Rb Rb Pt C C Rb Rb Pt C C Rb Rb Pt C C Rb Rb Pt C C Rb Rb Pt C C Rb Rb Pt C C Rb Rb Pt C C Rb Nd Zn Nd Zn Nd Zn Nd Zn Nd Zn Nd Zn Nd Zn Nd Zn Nd Zn Nd Zn Nd Zn Nd Zn Nd Zn Nd Zn Nd Zn", "substrate_atoms": 50, "positions_from_the_learned_potential_A": [[1.63, 2.68, 6.71], [4.97, 10.7, 8.11], [3.01, 10.7, 8.13], [1.75, 10.7, 8.15], [3.74, 2.67, 9.71], [1.41, 5.35, 11.19], [0.0, 2.68, 12.73], [3.23, 2.68, 12.73], [1.96, 2.68, 12.73], [3.72, 0.0, 14.28], [1.47, 2.68, 15.82], [0.0, 0.0, 17.37], [3.23, 0.0, 17.37], [1.96, 0.0, 17.37], [3.72, 2.68, 18.91], [1.47, 5.35, 20.46], [0.0, 2.68, 22.0], [3.23, 2.68, 22.0], [1.96, 2.68, 22.0], [3.76, 10.69, 23.53], [1.44, 2.67, 24.95], [0.74, 10.68, 26.85], [3.97, 10.66, 26.67], [2.71, 10.67, 26.69], [3.77, 2.67, 27.49], [1.63, 8.03, 6.71], [4.97, 5.34, 8.11], [3.01, 5.35, 8.13], [1.75, 5.35, 8.15], [3.74, 8.03, 9.71], [1.41, 0.0, 11.19], [0.0, 8.03, 12.73], [3.23, 8.03, 12.73], [1.96, 8.03, 12.73], [3.72, 5.35, 14.28], [1.47, 8.03, 15.82], [0.0, 5.35, 17.37], [3.23, 5.35, 17.37], [1.96, 5.35, 17.37], [3.72, 8.03, 18.91], [1.47, 10.7, 20.46], [0.0, 8.03, 22.0], [3.23, 8.03, 22.0], [1.96, 8.03, 22.0], [3.76, 5.37, 23.53], [1.47, 8.02, 25.01], [0.65, 5.36, 26.83], [3.88, 5.39, 26.67], [2.62, 5.37, 26.69], [3.7, 8.02, 27.84], [1.14, 0.91, 41.29], [3.73, 2.69, 40.98], [3.74, 0.89, 38.4], [1.14, 2.68, 38.7], [1.14, 0.9, 35.79], [3.74, 2.68, 35.79], [3.73, 0.95, 33.19], [1.13, 2.7, 32.47], [1.15, 0.77, 29.78], [3.74, 2.7, 30.71], [1.14, 4.48, 41.29], [3.73, 6.26, 40.98], [3.74, 4.46, 38.4], [1.14, 6.25, 38.7], [1.14, 4.47, 35.79], [3.74, 6.25, 35.79], [3.73, 4.41, 33.2], [1.14, 6.03, 32.79], [1.15, 4.6, 29.76], [3.73, 6.13, 30.78], [1.14, 8.04, 41.29], [3.73, 9.82, 40.98], [3.74, 8.03, 38.4], [1.14, 9.82, 38.7], [1.14, 8.04, 35.79], [3.74, 9.82, 35.79], [3.73, 8.03, 33.27], [1.13, 10.02, 32.81], [1.13, 8.04, 30.53], [3.72, 9.92, 30.78]], "relaxed_positions_A": [[1.63, 2.68, 6.71], [4.97, 10.7, 8.11], [3.01, 10.7, 8.13], [1.75, 10.7, 8.15], [3.74, 2.67, 9.71], [1.41, 5.35, 11.19], [0.0, 2.68, 12.73], [3.23, 2.68, 12.73], [1.96, 2.68, 12.73], [3.72, 0.0, 14.28], [1.47, 2.68, 15.82], [0.0, 0.0, 17.37], [3.23, 0.0, 17.37], [1.96, 0.0, 17.37], [3.72, 2.68, 18.91], [1.47, 5.35, 20.46], [0.0, 2.68, 22.0], [3.23, 2.68, 22.0], [1.96, 2.68, 22.0], [3.81, 10.7, 23.58], [1.51, 2.68, 25.03], [0.62, 10.69, 26.76], [3.85, 10.67, 26.65], [2.58, 10.69, 26.68], [3.83, 2.67, 27.54], [1.63, 8.03, 6.71], [4.97, 5.34, 8.11], [3.01, 5.35, 8.13], [1.75, 5.35, 8.15], [3.74, 8.03, 9.71], [1.41, 0.0, 11.19], [0.0, 8.03, 12.73], [3.23, 8.03, 12.73], [1.96, 8.03, 12.73], [3.72, 5.35, 14.28], [1.47, 8.03, 15.82], [0.0, 5.35, 17.37], [3.23, 5.35, 17.37], [1.96, 5.35, 17.37], [3.72, 8.03, 18.91], [1.47, 10.7, 20.46], [0.0, 8.03, 22.0], [3.23, 8.03, 22.0], [1.96, 8.03, 22.0], [3.81, 5.36, 23.58], [1.56, 8.02, 25.07], [0.56, 5.36, 26.76], [3.79, 5.38, 26.65], [2.52, 5.36, 26.68], [3.75, 8.03, 27.85], [1.14, 0.91, 41.15], [3.73, 2.69, 40.84], [3.73, 0.89, 38.26], [1.14, 2.69, 38.56], [1.14, 0.9, 35.65], [3.74, 2.68, 35.65], [3.72, 0.94, 33.09], [1.13, 2.69, 32.55], [1.15, 0.8, 29.88], [3.74, 2.7, 30.7], [1.14, 4.48, 41.15], [3.73, 6.26, 40.84], [3.73, 4.46, 38.26], [1.14, 6.25, 38.56], [1.14, 4.47, 35.65], [3.74, 6.25, 35.65], [3.72, 4.43, 33.1], [1.12, 6.05, 32.85], [1.15, 4.57, 29.86], [3.75, 6.13, 30.71], [1.14, 8.04, 41.15], [3.73, 9.83, 40.84], [3.73, 8.03, 38.26], [1.14, 9.82, 38.56], [1.14, 8.04, 35.65], [3.74, 9.82, 35.65], [3.73, 8.03, 33.16], [1.12, 10.01, 32.86], [1.14, 8.03, 30.68], [3.75, 9.92, 30.71]], "largest_force_eV_per_A": 0.103}, "notes_on_the_results": {"warnings": ["The Fermi level has reached r²SCAN's own conduction band, whose carriers hold it back, so the barriers are less sure. The edges are read just behind the relaxed atoms."]}, "run_times": ["structure search with the learned potential PET-MAD and D3 (80 atoms): 160 s on 16 vCPUs (AMD EPYC).", "r²SCAN+rVV10 potentials and edges of a bulk crystal in our DFT code (5 atoms): 4 s on 16 vCPUs (AMD EPYC).", "HSE06 band edges of a bulk crystal in our DFT code (5 atoms): 6 s on 16 vCPUs (AMD EPYC).", "r²SCAN+rVV10 relaxation of a slab in our DFT code (80 atoms): 1,984 s on 16 vCPUs (Intel Xeon).", "r²SCAN+rVV10 single point of a slab in our DFT code, 3 runs (30 to 80 atoms): 35 to 356 s each on 16 vCPUs (Intel Xeon).", "r²SCAN+rVV10 relaxation of a slab in our DFT code, 2 runs (30 to 50 atoms): 58 to 77 s each on 16 vCPUs (Intel Xeon)."]}